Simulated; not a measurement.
{"formula": "Hf4GaSi3", "space_group": "Pmm2", "property": "plasma frequency and Fermi velocity", "method": {"name": "r²SCAN", "program": "The DFT code and BoltzTraP2 26.3.1", "known_error": "In our tests on 28 metals, its plasma frequencies missed the measured ones by 13% in the median and were mostly too high, most of all in the magnets Fe and FeSn, at 1.7 and 2.6 times the measured."}, "notes": ["BoltzTraP2 interpolated the bands from 1690 irreducible k-points. The sums over the Fermi surface are at 300 K, without spin–orbit coupling. The plasma frequency is Drude's, unscreened. All electrons are taken to have one mean free path λ, which isn't calculated. Correlations that make electrons heavier are left out."], "structure": {"cell": {"a": 3.725, "b": 3.746, "c": 9.887}, "sites": [["Hf", "1a", 0, 0, 0], ["Hf", "1b", 0, 0.5, 0.288], ["Hf", "1c", 0.5, 0, 0.493], ["Hf", "1d", 0.5, 0.5, 0.7909], ["Ga", "1a", 0, 0, 0.7227], ["Si", "1b", 0, 0.5, 0.5633], ["Si", "1c", 0.5, 0, 0.2207], ["Si", "1d", 0.5, 0.5, 0.0642]], "relaxed_in": "r²SCAN", "starting_structure": "a guess, made by putting other elements into another crystal's structure, and relaxing or resizing it with learned potentials"}, "values": {"plasma_frequency_eV": 3.22, "rms_fermi_velocity_1e5_m_per_s": 4.23, "resistivity_times_mean_free_path_1e-16_ohm_m2": 21.9, "lowest_plasma_frequency_eV": 2.93, "highest_plasma_frequency_eV": 3.6, "resistivity_times_mean_free_path_along_best_axis_1e-16_ohm_m2": 18.8, "resistivity_times_mean_free_path_along_worst_axis_1e-16_ohm_m2": 26.5}, "ground_state": {"method": "r²SCAN", "program": "dft", "energy_above_hull_meV_per_atom": 2, "magnetic_order": "none"}, "notes_on_the_results": {"notes": ["The plasma frequency is 3.60 eV along b, 3.09 along a and 2.93 along c, with a root mean square of 3.22. On their own k-mesh, these sums have 0.38 states per eV and atom at the Fermi level.", "The resistivity times λ is 18.8 × 10⁻¹⁶ Ω m² along b, 21.7 along a and 26.5 along c, with a harmonic mean of 21.9."]}, "run_times": {"this_property": ["r²SCAN single point with band energies (8 atoms, 336 k-points, bands at 112 k-points): 38 s on 4 vCPUs (AMD EPYC).", "r²SCAN single point with band energies, 6 runs (8 atoms, 336 k-points): from 17 s (bands at 270 k-points) to 63 s (bands at 1,690 k-points) on 16 vCPUs (AMD EPYC), summing to 2.9 min.", "BoltzTraP2, band interpolation and Boltzmann transport, 4 runs (8 atoms, 5 bands): from 5 s (112 irreducible k-points) to 22 s (1,690 irreducible k-points) on 4 vCPUs (AMD EPYC), summing to 38 s.", "Together these used 52 vCPU-minutes."]}}